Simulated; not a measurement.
{"step": "Al(C2H5)Cl* → AlCl* + C2H5*", "face": "NiAl(100)", "method": "r²SCAN+rVV10 single points in two plane-wave PAW programs, our DFT code and VASP 6.6.1 (at 600 eV, mostly on its GW or hard potentials, with real-space projectors and from a rough start in RPBE), on a saddle and the minima on its two sides, as rev-vdW-DF2 made them from a learned potential's path. They share the slab of 84 atoms, the k-mesh and the smearing. Both values are without spin, so that they can be compared. rev-vdW-DF2 found no moment at the saddle, though r²SCAN may have a lower, magnetic state. The minima needn't be the lowest states of the reactants and products, and a star marks what is adsorbed. This tests the programs, and says nothing of the functional's own error.", "bonded": {"before": "Al to 4 Al; C to 1 Al", "top": "Al to 2 Al; C to 1 Al", "after": "Al to 4 Al; C to 1 Al"}, "top_above_the_minimum_before_it_eV": {"our DFT code": 0.197, "VASP": 0.206, "difference": "0.009 eV, 4.5% of their mean size"}, "top_above_the_minimum_after_it_eV": {"our DFT code": 0.919, "VASP": 0.919, "difference": "0.000 eV, 0.0% of their mean size"}, "run_times": ["r²SCAN+rVV10 single point on a slab in our DFT code, with a search for lower electronic states, 3 runs (93 atoms): 129 to 332 s each on 16 vCPUs (AMD EPYC, Intel Xeon)."]}